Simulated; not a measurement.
{"formula": "La2CuGa7", "space_group": "P4mm", "property": "Bader charges", "method": {"name": "r²SCAN, with Bader's analysis of the density", "program": "our DFT code", "known_error": "In our tests on over 100 crystals, our DFT code's and VASP's mean charges of an element differed by 0.01 e in the median, and by about 0.3 e at most, in perchlorates, where our DFT code's match a calculation with all the electrons."}, "notes": ["Sites are numbered by element in the order of the structure's list, and are given only where an element's atoms differ by 0.05 e or more.", "A Bader charge is not an oxidation state: in a salt it's usually smaller, and in an alloy it also counts how the atoms share the space.", "Our own script averages the atoms' charges, and gives any maximum of the density on a bond between two like atoms of a non-metal or metalloid to those atoms.", "Electrons between the atoms, as in an electride, count as an atom's unless the density has a maximum there."], "structure": {"cell": {"a": 4.359, "c": 10.37}, "sites": [["La", "1a", 0, 0, 0], ["La", "1b", 0.5, 0.5, 0.4919], ["Cu", "1a", 0, 0, 0.3653], ["Ga", "1a", 0, 0, 0.5972], ["Ga", "1b", 0.5, 0.5, 0.113], ["Ga", "1b", 0.5, 0.5, 0.8746], ["Ga", "2c", 0.5, 0, 0.2525], ["Ga", "2c", 0.5, 0, 0.7409]], "relaxed_in": "r²SCAN", "starting_structure": "a guess, made by putting other elements into another crystal's structure, and relaxing or resizing it with learned potentials"}, "values": {"mean_charges_e": {"La": 1.47, "Cu": -0.54, "Ga": -0.34}, "charges_of_unlike_sites_e": {"Ga1": -0.4, "Ga2": -0.51, "Ga3": -0.44, "Ga4": -0.23, "Ga5": -0.3}, "mean_basin_volumes_Å3": {"La": 22.9, "Cu": 16.6, "Ga": 19.2}}, "ground_state": {"method": "r²SCAN", "program": "our DFT code", "energy_above_hull_meV_per_atom": 0, "magnetic_order": "none"}, "run_times": {"this_property": ["Our DFT code, r²SCAN single point with Bader charges (10 atoms, 432 k-points): 41 s on 4 vCPUs (AMD EPYC)."]}}